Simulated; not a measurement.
{"formula": "CsCu2AtCl2", "space_group": "P2_1/m", "property": "orbital make-up of the electronic states", "method": {"name": "r²SCAN+rVV10, with Löwdin's projections of the states", "program": "our DFT code", "known_error": "In our tests on 61 crystals, our DFT code and VASP agreed within 0.05 eV on a centre and 1 point on a share nine times in ten, but another choice of orbitals often changes a share by 10 to 60% of itself, and typically moves a centre by 0.1 eV, or by 0.3 for an early metal's d and 0.7 for a metal's p."}, "notes": ["Our DFT code projects the states on free atoms' orbitals, made orthogonal by Löwdin's method, and our own script averages over energy, so counts and shares are approximate.", "A shell's centre is the mean energy of the middle 80% of its filled states, over all its element's atoms, and its marks are the means around their 10% and 90% points. Its count includes its share of the bonds, so a formally empty shell has one too.", "Energies are from the valence-band top, and states are counted down to −12 eV, or −17 for Cs 5p, At 6p and Cl 3p. A shell may have gaps between its marks, so its centre is a mean and needn't be a level. Weight in a distant band can pull a mark far out, and the centre too.", "The shares of the highest filled and the lowest empty state are means over any states that are degenerate with them. Those within 0.3 eV can differ, since a flatter band nearby can outweigh that state.", "The empty d shell of Cs isn't projected on, so the other atoms' shares take in part of that weight.", "These states are calculated without spin–orbit coupling, which would split At 6p and Cs 5p.", "The remaining notes are on the crystal's structure and ground state.", "Nearly all the compounds of At from which the hull is built are copies of like elements' compounds, so a missing competing phase is likelier than usual.", "Spin–orbit coupling, left out unless a result names it, is strong in At. In our r²SCAN tests it raised four astatides' formation energies by 0.2 eV per At atom, lowered KAtF₄'s by as much, and narrowed the astatides' gaps by up to 0.9 eV.", "r²SCAN+rVV10 puts Cu's and Ag's filled d levels too high, so such a compound's gap is typically 1 to 2 eV too narrow, and can close.", "With spin–orbit coupling a gap in r²SCAN+rVV10 is usually too narrow, so it needn't be nearer the real one than the gap without."], "caution": "Some of these results are doubtful; see the notes after them.", "values": {"filled_shells": {"Cs 5p": {"electrons_per_atom": 6.0, "centre_eV": -8.08, "lower_mark_eV": -8.2, "upper_mark_eV": -7.6}, "Cu 3d": {"electrons_per_atom": 9.8, "centre_eV": -1.17, "lower_mark_eV": -3.1, "upper_mark_eV": -0.2}, "At 6p": {"electrons_per_atom": 5.3, "centre_eV": -2.89, "lower_mark_eV": -4.8, "upper_mark_eV": -0.3}, "Cl 3p": {"electrons_per_atom": 5.7, "centre_eV": -3.56, "lower_mark_eV": -4.9, "upper_mark_eV": -1.2}}, "shares_within_0.3_eV_of_the_valence_band_top_percent": {"Cu 3d": 71, "At 6p": 14, "Cl 3p": 13, "the rest": 2}, "shares_within_0.3_eV_of_the_conduction_band_bottom_percent": {"At 6p": 20, "Cl 3p": 4, "Cu 3d": 4, "the rest": 72}, "shares_of_the_highest_filled_state_percent": {"Cu 3d": 57, "At 6p": 34, "Cl 3p": 6, "the rest": 2}, "shares_of_the_lowest_empty_state_percent": {"At 6p": 19, "Cu 3d": 4, "Cl 3p": 2, "the rest": 75}}, "structure": {"cell": {"a": 7.365, "b": 5.473, "c": 8.98, "beta": 111.35}, "sites": [["Cs", "2e", 0.1748, 0.25, 0.3802], ["Cu", "4f", 0.3903, 0.5072, 0.8571], ["At", "2e", 0.7302, 0.25, 0.924], ["Cl", "2e", 0.1173, 0.25, 0.7431], ["Cl", "2e", 0.6382, 0.25, 0.3676]], "relaxed_in": "r²SCAN+rVV10", "starting_structure": "a guess, made by putting other elements into another crystal's structure, with its cell estimated from like compounds, by learned potentials and a fit to DFT's volumes"}, "ground_state": {"method": "r²SCAN+rVV10", "program": "our DFT code", "energy_above_hull_meV_per_atom": 0, "magnetic_order": "none"}, "notes_on_the_results": {"notes": ["The highest energy at which Cs 5p holds most of the states is −7.96 eV, and the next band begins 2.15 eV above that.", "The rest of the states lies in shells that aren't named, such as most elements' outer s, or in no orbital, as between the atoms. At the conduction-band bottom it is so large that the named shells are a poor description. Most metals' empty p shells aren't projected on, so their neighbours' counts and shares take in part of that weight."]}, "run_times": {"this_property": ["Our DFT code, r²SCAN+rVV10 single point with density of states (12 atoms, 60 k-points, 560-point k-mesh for the density of states): 67 s on 16 vCPUs (Intel Xeon)."]}}